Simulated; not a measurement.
{"film": "amorphous In–Ga oxide (In:Ga = 1:1)", "defect": "one added Cl", "series": "Added Cl atoms in amorphous In–Ga oxide (In:Ga = 1:1), from site to site", "method": "Plane-wave PAW DFT in our DFT code, at the one k-point (¼, ¼, ¼) and at the film's own fixed lattice. r²SCAN found the structures, with the middle of a smooth cutoff at 330 eV in the searches and then at 540 eV. HSE06, DD-PBE0 and HISS are single points at those structures, at 510 eV. DD-PBE0 has 1/ε∞ = 0.275 of exact exchange, by the film's calculated ε∞, and HISS is a double range-separated hybrid. An even number of electrons was relaxed without spin, and then tested for a lower magnetic state in r²SCAN, but not in the hybrids. \"HSE06, relaxed\" is no single point, but has each structure converged again in HSE06. At each charge DFT relaxed starting structures about the site. Where a first round of those gave a form of the wanted sort, with an even number of electrons, a learned potential proposed more. The lowest form of that sort was taken, which needn't be the lowest in the cell. Where hops were searched, it then settled, step by step, into any lower minimum that it reaches with its charge kept, either over less than 0.2 eV or, if that minimum is no hop away, by a way no higher than its lowest hop. The film wasn't annealed about it. Only the ion Cl⁻ was searched, between the film's atoms or in the place of an O that it pushes out. The first starts lay within about 3.5 Å of the chosen O, and were followed wherever they relaxed to. A hop moves the defect by over 1.5 Å, or changes which anions are bonded to each other. It keeps its charge all the way, and in r²SCAN has a barrier back of at least 0.15 eV. Ways on which the charge leaves for a band weren't aimed at, and don't count. A move of under 2.5 Å counts only if the ion both loses a metal and gains one. Changing places with an O was hardly searched. A hop may only cross the void that it's in, and leaving that can take several times as much, so the lowest doesn't show how mobile it is. A hop's barrier is r²SCAN's highest saddle over the start, with no zero-point energy or correction for images. Where it has several, those within 0.1 eV of that one were tested too, and some lower ones, as where its prefactor is large. Its rate adds the waiting time over any of them that lengthens the wait by a quarter or more in some method. An untested one may still be the slowest. A rate is along that one way, and counts no time in any minimum but the start. A hop's end may fall further. A single hop may be undone, so these aren't the activation energies of diffusion. Climbing-image nudged elastic bands (NEBs) ran towards the likeliest neighbouring minima. A saddle was sought at each hump, and any that converged was relaxed down both sides, until saddles, or NEBs with no hump, joined the two ends, or a few rounds had run. The lowest hops found are given, with each sort of end in turn. Rates are from harmonic transition-state theory with quantum modes and no thermal expansion, times Skodje and Truhlar's tunnelling factor for a parabolic barrier. A prefactor is one saddle's rate divided by exp(−barrier/kT), so it includes the zero-point energy, which the barrier leaves out. Every method's rate has r²SCAN's prefactor, in which any other mode within 15 cm⁻¹ of zero counts as 15. The modes are the whole cell's, at the lower cutoff. Structures and charges are r²SCAN's. A way that was still unjoined after a few rounds of NEBs was dropped, unless those put it under every joined hop, in which case more were run. In, Ga and Zn count as bonded to O, F or N within 2.65, 2.35 and 2.5 Å, and to Cl within 0.35 more. Two anions are bonded within 2.1 Å, or 2.3 with Cl. A metal's count of O leaves out an added O₂. Its bond to O is broken or made if it passes that length by 0.15 Å on both sides.", "film's_making": "The film is modelled by 8 cubic, periodic and stoichiometric cells of 180 atoms, with no surface and no hydrogen of their own. A learned potential cooled each from a melt, at 10 K/ps from 1,900 to 700 K, at no pressure. r²SCAN relaxed the cells to zero pressure, though a cube keeps a shear stress of about 1 GPa, and aged them: it put a vacancy (neutral, and +2) or a proton at each O, or a hydride beside each metal atom, relaxed, undid that and relaxed again, and kept any form that was over 0.04 eV lower with no O–O or metal–metal bond. A wider search can still find lower ones. A sputtered or ALD film isn't made so, and its structure may differ.", "known_errors": "At 14 sites of seven such defects in two compositions, r²SCAN's search was repeated with about twice the starts and paths. Two, of F and Cl in an O's place, found lower starts and hadn't ended. Of the others' 14 lowest barriers, eight stayed within 0.05 eV, and six fell, by 3 to 23%, so a lower hop is often missed. Converged again in cells four times as large, in r²SCAN at the lower cutoff, 13 barriers moved by 0.06 eV (root mean square; 4% of their mean), and one of them by about 20%. Another, which moves 26 atoms, didn't converge there. At the same structures, 94 r²SCAN barriers, none of them O₂'s, differed in VASP by 0.05 eV (root mean square; 4% of their mean), and the oxide ion's by 9%. Against the RPA at the same structures, 131 barriers of F, Cl, N₂ and the oxide ion differed by 8% in r²SCAN, 4% in HSE06, 5% in DD-PBE0 and 14% in HISS (root mean squares, over their mean of 1.3 eV). These defects' prefactors weren't tested, and nor was the harmonic approximation.", "lab_check": "We know of no measured barrier or rate that is surely this defect's, so these values are unchecked.", "cell": {"atoms": "In36 Ga36 O108", "side_Å": 13.21, "film's_density_g/cm³": 6.02}, "site": "cell 5, site 122, an O that was chosen at random, apart from its cell's others", "charges": [{"charge": "−1", "start": {"it_is": "a chloride ion", "its_anions": [{"atom": "Cl", "its_metals_(and_how_many_O_each_has)": "In at 2.46 Å (4 O), In at 2.66 Å (4 O)", "Bader_charge_e": -0.65}]}, "search": "63 relaxations at neighbouring places, 45 NEBs and 50 saddles, some of which may be the same", "hops": [{"hop": "Cl moves to another place", "its_move_Å": 1.9, "its_metals": {"kept": "In", "lost": "In", "gained": "InGa"}, "saddles_on_the_way": 5, "film's_change": {"furthest_move": "O by 2.75 Å", "move_over_0.5_Å": "5 O, 1 Cl, 1 Ga and 1 In", "bonds_broken": "2 In–O and 2 Ga–O", "bonds_made": "3 In–O and 4 Ga–O"}, "saddle": {"its_unstable_mode_moves_most": "O", "its_anions": [{"atom": "Cl", "its_metals_(and_how_many_O_each_has)": "In at 2.48 Å (4 O), In at 2.57 Å (5 O)", "Bader_charge_e": -0.62}], "moving_O's_metals": "Ga at 1.83 Å (4 O), Ga at 1.86 Å (4 O)", "atoms_within_3.5_Å_of_the_moving_O_xyz": "O 0.00 0.00 0.00; Ga 0.29 1.38 -1.16; Ga 0.43 -1.63 -0.78; Ga 2.20 0.45 0.75; O 2.24 -1.13 -0.58; O 1.47 2.14 0.11; Cl -0.63 -1.59 2.13; O -0.11 -1.22 -2.47; O -1.95 2.04 0.89; Ga -2.93 0.81 -0.03; O -1.31 2.21 -1.67; O 1.27 1.32 -2.72; O 0.15 -3.40 -0.13; O -3.12 -0.57 -1.28", "imaginary_wavenumber_cm⁻¹": 140}, "end": {"it_is": "a chloride ion", "its_anions": [{"atom": "Cl", "its_metals_(and_how_many_O_each_has)": "In at 2.41 Å (5 O), Ga at 2.68 Å (4 O), In at 2.98 Å (6 O)", "Bader_charge_e": -0.66}]}, "end_over_the_start_eV": {"r²SCAN": 0.82, "HSE06": 0.75, "DD-PBE0": 0.77, "HISS": 0.88, "HSE06, relaxed": 0.75}, "barrier_eV": {"r²SCAN": 1.06, "HSE06": 1.1, "DD-PBE0": 1.14, "HISS": 1.33, "HSE06, relaxed": 1.09}, "barrier's_range_across_methods": {"eV": 0.27, "percent_of_their_mean": 24}, "zero-point_change_eV": -0.03, "other_saddles_that_slow_it": [{"over_r²SCAN's_highest_eV": {"r²SCAN": -0.08, "HSE06": -0.18, "DD-PBE0": -0.21, "HISS": -0.33}, "imaginary_wavenumber_cm⁻¹": 64, "zero-point_change_eV": 0.01, "prefactor_THz": {"100 °C": 0.45, "250 °C": 0.45, "400 °C": 0.45}}], "rates": {"100 °C": {"prefactor_THz": 3.5, "log10_of_the_rate_per_second": {"r²SCAN": -2.0, "HSE06": -2.4, "DD-PBE0": -2.9, "HISS": -5.4, "HSE06, relaxed": -2.1}, "range_in_decades": 3.5}, "250 °C": {"prefactor_THz": 3.0, "log10_of_the_rate_per_second": {"r²SCAN": 2.0, "HSE06": 1.8, "DD-PBE0": 1.4, "HISS": -0.3, "HSE06, relaxed": 2.0}, "range_in_decades": 2.3}, "400 °C": {"prefactor_THz": 2.8, "log10_of_the_rate_per_second": {"r²SCAN": 4.1, "HSE06": 4.1, "DD-PBE0": 3.8, "HISS": 2.5, "HSE06, relaxed": 4.2}, "range_in_decades": 1.7}}, "notes": ["Its rates count the other saddle given too, while the barrier and the prefactor beside them are those of r²SCAN's highest alone. A height over it is from single points at both saddles, as the search left them, with spin tested only at a narrow gap. Relaxed HSE06 takes HSE06's."]}, {"hop": "Cl moves to another place", "its_move_Å": 3.55, "its_metals": {"kept": "In", "lost": "In", "gained": "InGa"}, "saddles_on_the_way": 2, "film's_change": {"furthest_move": "Cl by 3.55 Å", "move_over_0.5_Å": "1 Cl, 5 O, 1 Ga and 2 In", "bonds_broken": "2 In–O and 3 Ga–O", "bonds_made": "3 In–O and 2 Ga–O"}, "saddle": {"its_unstable_mode_moves_most": "O", "its_anions": [{"atom": "Cl", "its_metals_(and_how_many_O_each_has)": "In at 2.40 Å (4 O), Ga at 2.56 Å (4 O), In at 2.58 Å (5 O)", "Bader_charge_e": -0.64}], "moving_O's_metals": "Ga at 1.81 Å (4 O), In at 2.03 Å (4 O)", "imaginary_wavenumber_cm⁻¹": 72}, "end": {"it_is": "a chloride ion", "its_anions": [{"atom": "Cl", "its_metals_(and_how_many_O_each_has)": "Ga at 2.44 Å (5 O), In at 2.45 Å (5 O), In at 2.90 Å (5 O)", "Bader_charge_e": -0.65}]}, "end_over_the_start_eV": {"r²SCAN": 0.46, "HSE06": 0.41, "DD-PBE0": 0.43, "HISS": 0.52, "HSE06, relaxed": 0.4}, "barrier_eV": {"r²SCAN": 1.2, "HSE06": 1.15, "DD-PBE0": 1.17, "HSE06, relaxed": 1.14}, "barrier's_range_across_methods": {"eV": 0.12, "percent_of_their_mean": 10}, "zero-point_change_eV": -0.02, "other_saddles_that_slow_it": [{"over_r²SCAN's_highest_eV": {"r²SCAN": -0.01, "HSE06": 0.07, "DD-PBE0": 0.08, "HISS": 0.14}, "imaginary_wavenumber_cm⁻¹": 118, "zero-point_change_eV": -0.04, "prefactor_THz": {"100 °C": 6.6, "250 °C": 5.7, "400 °C": 5.4}}], "rates": {"100 °C": {"prefactor_THz": 5.0, "log10_of_the_rate_per_second": {"r²SCAN": -3.7, "HSE06": -3.7, "DD-PBE0": -4.1, "HISS": -6.0, "HSE06, relaxed": -3.6}, "range_in_decades": 2.4}, "250 °C": {"prefactor_THz": 4.7, "log10_of_the_rate_per_second": {"r²SCAN": 0.9, "HSE06": 0.9, "DD-PBE0": 0.7, "HISS": -0.7, "HSE06, relaxed": 1.0}, "range_in_decades": 1.7}, "400 °C": {"prefactor_THz": 4.6, "log10_of_the_rate_per_second": {"r²SCAN": 3.4, "HSE06": 3.5, "DD-PBE0": 3.3, "HISS": 2.2, "HSE06, relaxed": 3.5}, "range_in_decades": 1.3}}, "notes": ["Its rates count the other saddle given too, while the barrier and the prefactor beside them are those of r²SCAN's highest alone. A height over it is from single points at both saddles, as the search left them, with spin tested only at a narrow gap. Relaxed HSE06 takes HSE06's."]}], "barriers_of_the_other_hops_that_were_found,_in_r²SCAN_at_the_lower_cutoff_eV": [1.45, 2.11, 2.42, 2.61], "notes": ["While its hops were searched, it settled 0.44 eV under the first search's lowest form, in r²SCAN, and they start from there.", "r²SCAN's search also met a minimum 0.17 eV under the start, with the defect 5.1 Å away and 8 of the atoms moved by over 0.5 Å."]}], "note_on_the_runs": "A run of rough relaxations has up to four, with the time of all and the steps of the longest.", "run_times": ["rough r²SCAN relaxations of a search, in our DFT code, 18 runs (181 atoms): 152 to 1,798 s each on 4 vCPUs (AMD EPYC, Intel Xeon).", "rough r²SCAN bands, with their saddles and descents, in our DFT code, 45 runs (181 atoms): 294 to 4,865 s each on 4 vCPUs (AMD EPYC, Intel Xeon).", "r²SCAN saddle search and single point, in our DFT code, 2 runs (181 atoms): 316 to 383 s each on 8 vCPUs (AMD EPYC, Intel Xeon).", "single points in HSE06, DD-PBE0, HISS, with the search for lower states, in our DFT code, 4 runs (181 atoms): 40 to 47 s each on one H100.", "HSE06 saddle search and single point, in our DFT code, 2 runs (181 atoms): 33 to 42 s each on one H100.", "r²SCAN relaxation and single point, in our DFT code, 2 runs (181 atoms): 293 to 354 s each on 8 vCPUs (Intel Xeon).", "HSE06 relaxation and single point, in our DFT code, 2 runs (181 atoms): 25 to 29 s each on one H100.", "the whole cell's rough r²SCAN force constants, by finite differences, in our DFT code, 5 runs (181 atoms): 208 to 251 s each on one H100.", "single points in r²SCAN, HSE06, DD-PBE0, HISS, with the search for lower states, in our DFT code, 4 runs (181 atoms): 42 to 47 s each on one H100."]}